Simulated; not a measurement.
{"material": "Cmcm YGe(001) on I-42d MgGeP₂(110)", "family": "metals on semiconductors and insulators", "design": {"substrate": "MgGeP2", "film": "YGe", "fit": 1}, "method": "One abrupt interface between two stoichiometric slabs in vacuum, at 0 K, with the film strained to the substrate. Indices are on the axes of each space group's standard setting. Each crystal was relaxed beforehand in r²SCAN+rVV10 in VASP. The learned potential PET-MAD ranked its faces and endings, and with D3 chose the arrangement, and but for magnetic metals and some other magnets set the film's thinning and inner displacements and each slab's far face, which DFT holds as they are. r²SCAN+rVV10 in our DFT code (PAW, 480 eV, dipole correction) relaxed up to 6 Å on each side of the interface, and the same atoms of each slab alone, for up to three pairs of endings. The values are those of the pair with the highest work of separation less the cost of its two cuts, which is the potential's less what the bare slabs gain in DFT. Band edges are those of the unstrained bulk crystals in HSE06, plus any spin–orbit shift from r²SCAN in VASP, lined up by the atoms' potentials in each slab's middle, and followed to the interface along any field there.", "check_against_measurements": {"summary": "The barriers were compared with published measurements on 249 pairs, whatever face was measured and with a pair's two barriers related by its measured gap, and were 0.45 eV off for electrons and 0.53 for holes (root mean square), with the largest misses on wide gaps. Their differences between two substrates under one metal beat predicting none, though for electrons only narrowly without the gaps of over 5 eV, but those between two metals on one substrate didn't: they were 0.44 eV off against 0.38, though 70% of those measured at 0.2 eV or more had the right sign. The works were compared with those of 62 pairs, mostly from liquid drops on ceramics or glass and then raised by 28% (the median by which the solid metals' calculated surface energies exceed their liquids' measured surface tensions), and were 0.76 J/m² too high on average, most of all on nitrides, SiC and diamond, and their differences were worse than predicting none (1.04 against 0.54 J/m²). The dipole is unchecked. Where two metals' barriers were calculated to differ by 0.65 eV or more, the measured difference was typically a third of that, so a ranking of metals is the calculation's, and may not hold in real contacts. The 25 electron barriers that were calculated at 0.6 eV or less, with 1.5 eV or more for holes, were 0.5 eV too low on average. About a fifth of the library was added after this comparison: most of its magnets, ordered alloys and semimetals, every crystal of over 24 atoms, and those with Pr, Nd or a noble gas. Eleven electron barriers with those metals, seven of them Cr's, were then 0.77 eV off, or 0.43 without Cr on BN, which was 2.2 eV too low. Three more were stopped unfinished.", "properties": {"electron barrier": {"bar": "missed, with an error in a change of substrate of 0.63 eV, against a bar of 0.40 and 1.31 for predicting no change", "least_change_taken_as_resolved": "0.65 eV"}, "hole barrier": {"bar": "missed, with an error in a change of substrate of 0.80 eV, against a bar of 0.40 and 1.71 for predicting no change", "least_change_taken_as_resolved": "0.8 eV"}}, "failed": {"a barrier's change between two metals on one substrate": "an error of 0.44 eV, against a bar of 0.40 and 0.38 for predicting no change", "work of separation": "an error in a change of 1.04 J/m², against a bar of 0.45 and 0.54 for predicting no change"}}, "known_limit": "Against measurements of liquid metals on crystals with a gap, this method's works of separation did worse than predicting no change. They are those of ideal, clean faces, and can be many times the measured ones, above all on diamond, SiC and nitrides. Our DFT code often warns that a k-mesh, which is shifted off Γ, lacks the crystal's symmetry. For 107 bulk crystals with that warning, the HSE06 gaps were within 0.1 eV of VASP's. Its effect on the slabs is untested.", "warnings": ["Nothing tests how far the two crystals would react in time, or whether this interface could be grown. Other faces, endings or oxygen contents can give very different values."], "substrate": {"formula": "MgGeP2", "space_group": "I-42d", "lattice_lengths_A": [5.746, 5.746, 10.588], "face": "(110)", "cells_in_the_ending": 1, "outer_planes_before_relaxing": "MgGeP₂, MgGeP₂ at 2.2 Å", "on_the_relaxed_bare_face": "each element's outermost atom lies at a depth of 0.0 Å for P, 0.7 Å for Mg and 0.8 Å for Ge", "hse06_gap_eV": 2.09, "r2scan_rvv10_gap_without_spin_orbit_coupling_eV": 1.67, "spin_orbit_coupling_included": true, "bare_ionisation_energy_eV": 5.79, "bare_electron_affinity_eV": 3.71}, "film": {"formula": "YGe", "space_group": "Cmcm", "lattice_lengths_A": [4.276, 10.685, 3.942], "face": "(001)", "cells_in_the_ending": 1, "outer_planes_before_relaxing": "YGe, YGe at 2.0 Å", "on_the_relaxed_bare_face": "each element's outermost atom lies at a depth of 0.0 Å for Ge and 0.0 Å for Y", "note": "The lattice lengths are the unstrained crystal's, and the bare levels the strained film's.", "bare_work_function_eV": 3.07}, "fit": "4 cells of YGe(001) on 2 of MgGeP₂(110), with [100] along [1-10], in 86.0 Å² and 120 atoms; the film is strained by −0.9% and −5.0% in the plane and +3.2% along its normal", "values": {"electron_barrier_eV": 0.83, "hole_barrier_eV": 1.25, "work_of_separation_J_per_m2": 1.53, "shortest_distance_across_A": 2.53, "interface_dipole_eV": -1.47}, "standard_errors": {}, "definitions": {"electron_barrier_eV": "The substrate's conduction edge less the Fermi level.", "hole_barrier_eV": "The Fermi level less the substrate's valence edge.", "work_of_separation_J_per_m2": "The energy to part the interface into two relaxed slabs, with the film still strained.", "shortest_distance_across_A": "The shortest distance between an atom of the substrate and one of the film.", "interface_dipole_eV": "How far joining raises the film's levels against the substrate's, from where a common vacuum level puts them."}, "search": ["the learned potential PET-MAD, with D3's dispersion, relaxed 32 placings, and has a work of separation of 1.71 J/m² for this one", "MgGeP₂ ends, before relaxing and in one cell of its face, in MgGeP₂, MgGeP₂ at 2.2 Å", "YGe ends, before relaxing and in one cell of its face, in YGe, YGe at 2.0 Å"], "other_endings": [], "bonding": "shortest distance across 2.53 Å (Ge–Ge, the film's atom first); contacts within 1.17 times their covalent radii and 0.7 Å of both atoms' shortest: Ge–Ge 2.3 per nm² at 2.53–2.56 Å, Ge–Mg 2.3 per nm² at 2.69–2.72 Å, Y–P 5.8 per nm² at 2.71–3.26 Å", "structure": {"cell_A": [[4.947, 6.446, 0.0], [-8.399, 6.446, 0.0], [0.0, 0.0, 43.2]], "symbols": "P Mg Ge P P Mg Ge P P Mg Ge P P Mg Ge P P Mg Ge P P Mg Ge P P Mg Ge P P Mg Ge P P Mg Ge P P Mg Ge P P Mg Ge P P Mg Ge P P Mg Ge P P Mg Ge P P Mg Ge P P Mg Ge P P Mg Ge P P Mg Ge P Y Ge Y Ge Y Ge Y Ge Y Ge Y Ge Y Ge Y Ge Y Ge Y Ge Y Ge Y Ge Y Ge Y Ge Y Ge Y Ge Y Ge Y Ge Y Ge Y Ge Y Ge Y Ge Y Ge Y Ge", "substrate_atoms": 72, "positions_from_the_learned_potential_A": [[-3.56, 10.29, 6.99], [-1.49, 6.23, 7.66], [-5.46, 9.53, 7.79], [-5.83, 7.29, 7.36], [1.49, 4.1, 9.24], [-0.88, 3.23, 9.3], [1.64, 6.43, 9.38], [-2.83, 7.17, 9.56], [-6.16, 7.14, 11.3], [2.47, 3.22, 11.45], [-1.7, 6.44, 11.46], [-3.54, 10.56, 11.53], [-2.7, 7.35, 13.35], [1.61, 6.45, 13.47], [-0.86, 3.22, 13.47], [1.35, 3.93, 13.59], [-3.71, 10.38, 15.38], [-1.73, 6.45, 15.5], [-5.93, 9.67, 15.5], [-6.04, 7.35, 15.63], [1.5, 4.13, 17.41], [-0.86, 3.22, 17.53], [1.61, 6.45, 17.53], [-2.85, 7.15, 17.66], [-6.19, 7.18, 19.43], [2.47, 3.25, 19.58], [-1.73, 6.42, 19.55], [-3.55, 10.58, 19.72], [-2.69, 7.32, 21.48], [1.61, 6.51, 21.59], [-0.86, 3.25, 21.6], [1.34, 3.98, 21.78], [-3.8, 10.1, 23.63], [4.8, 6.27, 23.54], [-6.1, 9.39, 23.63], [-6.13, 7.06, 23.7], [-1.84, 3.84, 6.99], [-3.21, 12.67, 7.66], [-3.73, 3.09, 7.79], [0.84, 7.29, 7.36], [-5.18, 4.1, 9.24], [-2.6, 9.67, 9.3], [-5.04, 6.43, 9.38], [3.84, 7.17, 9.56], [0.51, 7.14, 11.3], [0.74, 9.67, 11.45], [-8.38, 6.44, 11.46], [-1.82, 4.12, 11.53], [-0.98, 0.9, 13.35], [-5.06, 6.45, 13.47], [-2.59, 9.67, 13.47], [-0.38, 10.38, 13.59], [-1.99, 3.93, 15.38], [-8.4, 6.45, 15.5], [-4.2, 3.22, 15.5], [0.64, 7.35, 15.63], [-5.18, 4.13, 17.41], [-2.59, 9.67, 17.53], [-5.06, 6.45, 17.53], [3.82, 7.15, 17.66], [0.47, 7.14, 19.44], [0.71, 9.66, 19.59], [-8.39, 6.46, 19.56], [-1.86, 4.11, 19.69], [-0.99, 0.92, 21.45], [-5.07, 6.44, 21.55], [-2.62, 9.63, 21.64], [-0.42, 10.39, 21.78], [-1.86, 4.06, 23.56], [-1.45, 6.63, 23.54], [-4.14, 3.34, 23.67], [1.02, 7.49, 23.83], [-7.43, 6.97, 36.21], [-4.92, 5.05, 36.21], [-4.31, 7.14, 34.16], [1.78, 2.47, 34.2], [-7.45, 6.99, 32.12], [-5.13, 5.21, 32.08], [-4.42, 7.21, 30.04], [1.67, 2.54, 30.14], [-7.61, 7.12, 28.0], [-5.34, 5.37, 27.86], [-4.39, 7.35, 25.77], [1.39, 2.64, 25.98], [0.48, 8.59, 36.21], [2.99, 6.66, 36.21], [-1.35, 2.3, 34.16], [-3.66, 4.08, 34.2], [0.46, 8.6, 32.12], [2.78, 6.82, 32.08], [-1.44, 2.4, 30.04], [-3.75, 4.17, 30.14], [0.32, 8.74, 28.05], [2.61, 6.93, 27.95], [-1.61, 2.33, 25.76], [-3.92, 4.39, 25.99], [-4.95, 10.2, 36.21], [-2.45, 8.28, 36.21], [-1.83, 10.36, 34.16], [4.25, 5.69, 34.2], [-4.98, 10.21, 32.12], [-2.65, 8.43, 32.08], [-1.93, 10.45, 30.05], [4.14, 5.78, 30.13], [-5.15, 10.3, 28.05], [-2.82, 8.58, 27.94], [-2.03, 10.52, 25.76], [3.9, 5.84, 26.09], [-1.99, 5.36, 36.21], [0.51, 3.44, 36.21], [1.13, 5.53, 34.16], [-1.19, 7.3, 34.2], [-2.01, 5.38, 32.12], [0.31, 3.59, 32.08], [1.01, 5.6, 30.06], [-1.3, 7.4, 30.13], [-2.17, 5.51, 28.0], [0.09, 3.77, 27.89], [0.97, 5.66, 25.81], [-1.4, 7.64, 26.07]], "relaxed_positions_A": [[-3.56, 10.29, 6.99], [-1.49, 6.23, 7.66], [-5.46, 9.53, 7.79], [-5.83, 7.29, 7.36], [1.49, 4.1, 9.24], [-0.88, 3.23, 9.3], [1.64, 6.43, 9.38], [-2.83, 7.17, 9.56], [-6.16, 7.14, 11.3], [2.47, 3.22, 11.45], [-1.7, 6.44, 11.46], [-3.54, 10.56, 11.53], [-2.7, 7.35, 13.35], [1.61, 6.45, 13.47], [-0.86, 3.22, 13.47], [1.35, 3.93, 13.59], [-3.71, 10.38, 15.38], [-1.73, 6.45, 15.5], [-5.93, 9.67, 15.5], [-6.04, 7.35, 15.63], [1.5, 4.13, 17.41], [-0.86, 3.22, 17.53], [1.61, 6.45, 17.53], [-2.85, 7.15, 17.66], [-6.19, 7.19, 19.42], [2.47, 3.26, 19.59], [-1.73, 6.42, 19.55], [-3.56, 10.57, 19.71], [-2.68, 7.32, 21.48], [1.59, 6.5, 21.62], [-0.86, 3.24, 21.59], [1.34, 3.95, 21.79], [-3.82, 10.08, 23.64], [4.8, 6.27, 23.56], [-6.12, 9.34, 23.66], [-6.11, 7.0, 23.69], [-1.84, 3.84, 6.99], [-3.21, 12.67, 7.66], [-3.73, 3.09, 7.79], [0.84, 7.29, 7.36], [-5.18, 4.1, 9.24], [-2.6, 9.67, 9.3], [-5.04, 6.43, 9.38], [3.84, 7.17, 9.56], [0.51, 7.14, 11.3], [0.74, 9.67, 11.45], [-8.38, 6.44, 11.46], [-1.82, 4.12, 11.53], [-0.98, 0.9, 13.35], [-5.06, 6.45, 13.47], [-2.59, 9.67, 13.47], [-0.38, 10.38, 13.59], [-1.99, 3.93, 15.38], [-8.4, 6.45, 15.5], [-4.2, 3.22, 15.5], [0.64, 7.35, 15.63], [-5.18, 4.13, 17.41], [-2.59, 9.67, 17.53], [-5.06, 6.45, 17.53], [3.82, 7.15, 17.66], [0.48, 7.14, 19.44], [0.71, 9.66, 19.6], [-8.39, 6.45, 19.57], [-1.86, 4.1, 19.68], [-1.01, 0.91, 21.46], [-5.06, 6.44, 21.53], [-2.63, 9.63, 21.64], [-0.42, 10.4, 21.76], [-1.86, 4.06, 23.52], [-1.46, 6.65, 23.58], [-4.14, 3.37, 23.68], [1.02, 7.52, 23.84], [-7.45, 6.99, 36.23], [-4.94, 5.07, 36.23], [-4.33, 7.16, 34.18], [1.76, 2.49, 34.22], [-7.47, 7.01, 32.14], [-5.15, 5.23, 32.1], [-4.41, 7.21, 30.07], [1.71, 2.52, 30.17], [-7.62, 7.13, 28.04], [-5.36, 5.38, 27.89], [-4.41, 7.37, 25.79], [1.36, 2.64, 26.0], [0.46, 8.61, 36.23], [2.97, 6.69, 36.23], [-1.36, 2.32, 34.18], [-3.68, 4.1, 34.22], [0.44, 8.62, 32.14], [2.76, 6.84, 32.1], [-1.43, 2.4, 30.07], [-3.72, 4.14, 30.17], [0.31, 8.75, 28.08], [2.61, 6.95, 27.98], [-1.63, 2.35, 25.77], [-3.94, 4.39, 26.01], [-4.97, 10.22, 36.23], [-2.47, 8.3, 36.23], [-1.85, 10.38, 34.18], [4.23, 5.71, 34.22], [-5.0, 10.23, 32.14], [-2.67, 8.45, 32.1], [-1.94, 10.45, 30.08], [4.16, 5.76, 30.16], [-5.16, 10.31, 28.05], [-2.84, 8.6, 27.95], [-2.06, 10.53, 25.8], [3.9, 5.86, 26.1], [-2.01, 5.38, 36.23], [0.49, 3.46, 36.23], [1.11, 5.55, 34.18], [-1.21, 7.32, 34.22], [-2.03, 5.4, 32.14], [0.29, 3.61, 32.1], [1.02, 5.61, 30.09], [-1.28, 7.38, 30.16], [-2.18, 5.53, 28.01], [0.07, 3.8, 27.89], [0.96, 5.7, 25.85], [-1.41, 7.65, 26.08]], "largest_force_eV_per_A": 0.011}, "run_times": ["structure search with the learned potential PET-MAD and D3 (120 atoms): 218 s on 16 vCPUs (AMD EPYC).", "r²SCAN+rVV10 potentials and edges of a bulk crystal in our DFT code (8 atoms): 5 s on 16 vCPUs (AMD EPYC).", "HSE06 band edges of a bulk crystal in our DFT code (8 atoms): 10 s on 16 vCPUs (AMD EPYC).", "r²SCAN+rVV10 relaxation of a slab in our DFT code, 3 runs (48 to 120 atoms): 41 to 399 s each on 16 vCPUs (Intel Xeon).", "r²SCAN+rVV10 single point of a slab in our DFT code, 3 runs (48 to 120 atoms): 74 to 399 s each on 16 vCPUs (Intel Xeon)."]}